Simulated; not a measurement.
{"subject": "Diffusion of Cu along the coincidence interface of Ir(111) with Ti-terminated TiN(111)", "series": ["Solutes and the host's own atoms diffusing along the coincidence interface of Ir(111) with Ti-terminated TiN(111), in which the moving element changes", "Diffusion of Cu along interfaces of Ir (fcc), in which the liner or cap changes"], "method": "Plane-wave PAW r²SCAN, at a cutoff of 570 eV, with no spin–orbit coupling, zero-point energy, tunnelling or entropy. The periodic cell has 187 sites and one defect, 10.9 Å from its images. Its size is fixed, as are the atoms at its second interface, 13.4 Å away through the Ir and 9.4 Å on the other side. The perfect crystal's cell has 108 sites, and meshes that are about as dense. A learned potential proposed the defect's forms and the hops between them, some of several atoms at once, from 4.5 Å into the Ir, where heights are negative, to 1.0 Å beyond the interface. The guest wasn't tried on the sites of the TiN or inside that, where it may lie lower. An optimiser of ours then relaxed on r²SCAN's forces the forms that might be lowest, and the forms and saddles of the lowest routes, aiming at 0.03 eV/Å, on 4 k-points and with a Gaussian smearing of 0.25 eV. Those runs had no spin. It passed by those of the host's hops that the potential, corrected by the case's DFT results, put about 0.3 eV or more under their route's top. Hops in which atoms pass from site to site in a ring round the cell were left out. Each relaxed hop was traced from end to end, in steps that move no atom by more than about 1 Å, so a short one may have no points but its ends and its top. No frequencies were calculated. Each energy is a single point on 25 k-points, with a search for lower electronic states, extrapolated from a smearing of 0.15 eV. There the program solves a few k-points and interpolates to the rest, and the search's trials take a coarser mesh. The other methods are such single points on r²SCAN's deciding structures, on 25 k-points, scaled to their own volume of Ir: PBEsol (480 eV, lengths × 0.9959) and RPBE (480 eV, lengths × 1.011). Lengths, charges and moments are r²SCAN's. A route is a chain of hops that carries Cu on without end, at least partly along the named direction, and its migration barrier is its highest point over that defect's lowest form. A guest and its vacancy or extra atom travel together, within about half the cell's width, so routes on which they part are left out. Each activation energy counts from the lowest state in its own cell, so where the interface binds the mover it can have a higher one than the crystal and still carry more. An activation energy adds the cost of forming that defect from the lowest state of Cu in the same cell, with the host's atoms taken from or given to the perfect crystal.", "known_errors": "In random cases without a gap, a second search, twice as hard and on another potential, changed the easiest direction's value by 0.03 eV on average (2% of the mean value), and by over 0.1 eV in 4 of 32, and the other direction's by 0.02 eV on average (1% of the mean value), and by over 0.1 eV in 3 of 32. In tests, mostly of metals' grain boundaries, a new search in a cell of about twice the area changed the easiest direction's value by 0.15 eV on average (8% of the mean value), and by over 0.1 eV in 7 of 12, and the other direction's by 0.13 eV on average (6% of the mean value), and by over 0.1 eV in 3 of 11. One ordered boundary or interface at 0 K isn't a real one, which is more disordered and has many routes.", "lab_check": "This sort missed its lab check, of activation energies along wires' interfaces. Differences between liners or caps were off by 0.39 eV, or 128% of their measured size. Real liners and caps are often amorphous, and ours are crystals.", "clean_interface": {"method": "r²SCAN", "surface_cells_of_wire_and_partner": [16, 13], "angle_between_their_shortest_lattice_vectors_deg": 13.9, "wire_strain_percent": 0, "partner_principal_strains_percent": [0.8, 0.8], "wire_thickness_A": 13.4, "partner_thickness_A": 9.4, "wire_atoms_in_a_full_layer": 16, "wire_atoms_added_at_the_interface": 0, "wires_outer_layers": [{"atoms": 16, "spacing_from_the_partners_first_layer_A": 2.2}], "pairs_across_the_interface": {"Ir-N": {"shortest_A": 3.36}, "Ir-Ti": {"shortest_A": 2.41, "within_3.61_A": {"pairs_per_nm2": 46.9, "mean_A": 2.88}}}, "work_of_separation_J_m2": 5.85, "work_of_parting_one_layer_within_the_wire_J_m2": 3.65, "found_by": "learned potentials' searches over translations and the number of the wire's atoms, with the lowest forms relaxed in r²SCAN. The orientation and termination were chosen, and the interface was kept sharp."}, "doubts": ["Some of these results are doubtful; see the notes after them."], "in_the_perfect_crystal": [{"defect": "Cu on a site", "searched": {"PET-MAD": {"starts": 5, "forms": 1}, "r²SCAN": {"forms": 1}}, "forms": [{"form": "A", "Cu": {"neighbours_A": {"Ir": [2.71, 2.71, 2.71, 2.71, 2.71, 2.71, 2.72, 2.72, 2.72, 2.72, 2.72, 2.72]}, "next_atom_beyond_those_A": 3.83, "Voronoi_volume_A3": 14.2, "from_the_nearest_Ir_site_A": 0.0, "Bader_charge_e": 0.39}, "over_the_lowest_form_eV": {"r²SCAN": 0.0}}], "lowest_form_over_the_lowest_state_of_Cu_here_eV": {"r²SCAN": 0.0, "PBEsol": 0.0, "RPBE": 0.0}}, {"defect": "Cu in place of Ir, with one Ir vacancy", "searched": {"PET-MAD": {"starts": 20, "forms": 4, "paths": 6}, "r²SCAN": {"forms": 3, "paths": 2}}, "forms": [{"form": "A", "Cu": {"neighbours_A": {"Ir": [2.71, 2.71, 2.71, 2.71, 2.71, 2.72, 2.72, 2.72, 2.72, 2.72, 2.73, 2.73]}, "next_atom_beyond_those_A": 3.83, "Voronoi_volume_A3": 14.2, "from_the_nearest_Ir_site_A": 0.01, "Bader_charge_e": 0.39}, "emptiest_Ir_site_before_it_was_emptied": {"neighbours_A": {"Ir": [2.72, 2.72, 2.72, 2.72, 2.72, 2.72, 2.72, 2.72, 2.72, 2.72, 2.72, 2.72]}, "next_atom_beyond_those_A": 3.84, "Voronoi_volume_A3": 14.2}, "nearest_atom_to_that_site_now_A": 2.67, "Cu_to_that_A": 4.7, "over_the_lowest_form_eV": {"r²SCAN": 0.0}}, {"form": "B", "Cu": {"neighbours_A": {"Ir": [2.67, 2.67, 2.67, 2.67, 2.69, 2.69, 2.75, 2.75, 2.75, 2.75, 2.8]}, "next_atom_beyond_those_A": 3.74, "Voronoi_volume_A3": 15.4, "from_the_nearest_Ir_site_A": 0.09, "Bader_charge_e": 0.38}, "emptiest_Ir_site_before_it_was_emptied": {"neighbours_A": {"Ir": [2.72, 2.72, 2.72, 2.72, 2.72, 2.72, 2.72, 2.72, 2.72, 2.72, 2.72, 2.72]}, "next_atom_beyond_those_A": 3.84, "Voronoi_volume_A3": 14.2}, "nearest_atom_to_that_site_now_A": 2.63, "Cu_to_that_A": 2.63, "over_the_lowest_form_eV": {"r²SCAN": 0.06}}], "lowest_form_over_the_lowest_state_of_Cu_here_eV": {"r²SCAN": 1.66, "PBEsol": 1.9, "RPBE": 1.57}, "main_hops": [{"hop": 1, "between_forms": ["B", "B"], "atoms_that_move_A": [["Cu", 2.54]], "Cu_at_the_top": {"neighbours_A": {"Ir": [2.43, 2.43, 2.43, 2.43]}, "next_atom_beyond_those_A": 2.98, "Voronoi_volume_A3": 17.5, "Bader_charge_e": 0.39}, "top_over_its_two_ends_eV": {"r²SCAN": [0.8, 0.8]}, "top_over_the_lowest_form_eV": {"r²SCAN": 0.86}}, {"hop": 2, "between_forms": ["B", "B"], "atoms_that_move_A": [["Ir", 2.68]], "Ir_at_the_top": {"neighbours_A": {"Cu": [2.42], "Ir": [2.45, 2.5, 2.55, 2.78, 2.78, 3.09, 3.09]}, "next_atom_beyond_those_A": 3.49, "Voronoi_volume_A3": 17.7, "Bader_charge_e": 0.03}, "top_over_its_two_ends_eV": {"r²SCAN": [2.3, 2.3]}, "top_over_the_lowest_form_eV": {"r²SCAN": 2.36}}], "lowest_route_in_any_direction": {"hops_in_a_repeat": 4, "repeat_A": 2.72, "highest_hop": 2, "migration_barrier_eV": {"r²SCAN": 2.36, "PBEsol": 2.46, "RPBE": 2.24}}}, {"defect": "Cu as an interstitial, or on a site beside an interstitial Ir atom", "not_calculated": "The learned potential put this defect's forms, and any routes that it found, over 1 eV above another's."}], "at_the_interface": [{"defect": "Cu on a site", "searched": {"PET-MAD": {"starts": 28, "forms": 12}, "r²SCAN": {"forms": 4}}, "forms": [{"form": "A", "Cu": {"height_A": -3.48, "neighbours_A": {"Ir": [2.63, 2.63, 2.63, 2.67, 2.67, 2.68, 2.74, 2.74, 2.74, 2.76, 2.76, 2.77]}, "next_atom_beyond_those_A": 3.77, "Voronoi_volume_A3": 13.9, "from_the_nearest_Ir_site_A": 0.05, "Bader_charge_e": 0.37}, "over_the_lowest_form_eV": {"r²SCAN": 0.0}}, {"form": "B", "Cu": {"height_A": -3.4, "neighbours_A": {"Ir": [2.62, 2.64, 2.67, 2.69, 2.71, 2.71, 2.74, 2.76, 2.76, 2.77, 2.78, 2.83]}, "next_atom_beyond_those_A": 3.75, "Voronoi_volume_A3": 14.2, "from_the_nearest_Ir_site_A": 0.04, "Bader_charge_e": 0.38}, "over_the_lowest_form_eV": {"r²SCAN": 0.04}}, {"form": "C", "Cu": {"height_A": -3.4, "neighbours_A": {"Ir": [2.67, 2.68, 2.69, 2.7, 2.71, 2.71, 2.72, 2.74, 2.75, 2.75, 2.75, 2.77]}, "next_atom_beyond_those_A": 3.77, "Voronoi_volume_A3": 14.2, "from_the_nearest_Ir_site_A": 0.03, "Bader_charge_e": 0.38}, "over_the_lowest_form_eV": {"r²SCAN": 0.08}}], "lowest_form_over_the_lowest_state_of_Cu_here_eV": {"r²SCAN": 0.0, "PBEsol": 0.0, "RPBE": 0.0}}, {"defect": "Cu in place of Ir, with one Ir vacancy", "searched": {"PET-MAD": {"starts": 292, "forms": 280, "paths": 681}, "r²SCAN": {"forms": 39, "paths": 13, "further_tops_looked_at": 15}}, "forms": [{"form": "A", "Cu": {"height_A": -3.34, "neighbours_A": {"Ir": [2.69, 2.7, 2.7, 2.71, 2.71, 2.72, 2.73, 2.73, 2.74, 2.74, 2.78, 2.82]}, "next_atom_beyond_those_A": 3.82, "Voronoi_volume_A3": 14.4, "from_the_nearest_Ir_site_A": 0.02, "Bader_charge_e": 0.38}, "emptiest_Ir_site_before_it_was_emptied": {"height_A": -3.42, "neighbours_A": {"Ir": [2.68, 2.68, 2.68, 2.69, 2.69, 2.69, 2.72, 2.72, 2.72, 2.74, 2.74, 2.74]}, "next_atom_beyond_those_A": 3.82, "Voronoi_volume_A3": 14.0}, "nearest_atom_to_that_site_now_A": 2.55, "Cu_to_that_A": 4.73, "over_the_lowest_form_eV": {"r²SCAN": 0.0}}, {"form": "B", "Cu": {"height_A": -3.39, "neighbours_A": {"Ir": [2.65, 2.65, 2.68, 2.68, 2.71, 2.72, 2.74, 2.74, 2.75, 2.76, 2.79, 2.84]}, "next_atom_beyond_those_A": 3.76, "Voronoi_volume_A3": 14.3, "from_the_nearest_Ir_site_A": 0.06, "Bader_charge_e": 0.37}, "emptiest_Ir_site_before_it_was_emptied": {"height_A": -1.22, "neighbours_A": {"Ti": [2.41], "Ir": [2.67, 2.67, 2.67, 2.69, 2.69, 2.7, 2.72, 2.73, 2.74]}, "next_atom_beyond_those_A": 3.47, "Voronoi_volume_A3": 14.5}, "nearest_atom_to_that_site_now_A": 2.16, "Cu_to_that_A": 4.65, "over_the_lowest_form_eV": {"r²SCAN": 0.0}}, {"form": "C", "Cu": {"height_A": -3.37, "neighbours_A": {"Ir": [2.67, 2.71, 2.71, 2.71, 2.71, 2.72, 2.72, 2.74, 2.75, 2.75, 2.76, 2.76]}, "next_atom_beyond_those_A": 3.77, "Voronoi_volume_A3": 14.3, "from_the_nearest_Ir_site_A": 0.04, "Bader_charge_e": 0.37}, "emptiest_Ir_site_before_it_was_emptied": {"height_A": -1.22, "neighbours_A": {"Ti": [2.41], "Ir": [2.67, 2.67, 2.67, 2.69, 2.69, 2.7, 2.72, 2.73, 2.74]}, "next_atom_beyond_those_A": 3.47, "Voronoi_volume_A3": 14.5}, "nearest_atom_to_that_site_now_A": 2.15, "Cu_to_that_A": 4.67, "over_the_lowest_form_eV": {"r²SCAN": 0.04}}, {"form": "D", "Cu": {"height_A": -3.4, "neighbours_A": {"Ir": [2.61, 2.64, 2.66, 2.7, 2.74, 2.74, 2.77, 2.78, 2.78, 2.78, 2.86]}, "next_atom_beyond_those_A": 3.7, "Voronoi_volume_A3": 15.7, "from_the_nearest_Ir_site_A": 0.13, "Bader_charge_e": 0.37}, "emptiest_Ir_site_before_it_was_emptied": {"height_A": -3.35, "neighbours_A": {"Ir": [2.69, 2.7, 2.7, 2.71, 2.71, 2.72, 2.73, 2.73, 2.74, 2.76, 2.79, 2.81]}, "next_atom_beyond_those_A": 3.8, "Voronoi_volume_A3": 14.4}, "nearest_atom_to_that_site_now_A": 2.57, "Cu_to_that_A": 2.57, "over_the_lowest_form_eV": {"r²SCAN": 0.48}}, {"form": "E", "Cu": {"height_A": -3.39, "neighbours_A": {"Ir": [2.64, 2.65, 2.67, 2.69, 2.72, 2.72, 2.74, 2.75, 2.75, 2.76, 2.77, 2.84]}, "next_atom_beyond_those_A": 3.76, "Voronoi_volume_A3": 14.3, "from_the_nearest_Ir_site_A": 0.06, "Bader_charge_e": 0.37}, "emptiest_Ir_site_before_it_was_emptied": {"height_A": -1.09, "neighbours_A": {"Ti": [2.52, 2.83], "Ir": [2.65, 2.7, 2.71, 2.73, 2.75, 2.76, 2.76, 2.79, 2.82]}, "next_atom_beyond_those_A": 3.17, "Voronoi_volume_A3": 14.7}, "nearest_atom_to_that_site_now_A": 2.42, "Cu_to_that_A": 4.8, "over_the_lowest_form_eV": {"r²SCAN": 0.74}}, {"form": "F", "Cu": {"height_A": -1.21, "neighbours_A": {"Ti": [2.57, 2.91], "Ir": [2.62, 2.64, 2.66, 2.66, 2.71, 2.74, 2.76, 2.86]}, "next_atom_beyond_those_A": 3.29, "Voronoi_volume_A3": 15.5, "from_the_nearest_Ir_site_A": 0.15, "Bader_charge_e": 0.01}, "emptiest_Ir_site_before_it_was_emptied": {"height_A": -1.1, "neighbours_A": {"Ti": [2.43, 3.06, 3.12], "Ir": [2.65, 2.69, 2.71, 2.74, 2.74, 2.75, 2.75, 2.76, 2.8]}, "next_atom_beyond_those_A": 3.67, "Voronoi_volume_A3": 14.6}, "nearest_atom_to_that_site_now_A": 2.25, "Cu_to_that_A": 2.83, "over_the_lowest_form_eV": {"r²SCAN": 1.09}}, {"form": "G", "Cu": {"height_A": -1.25, "neighbours_A": {"Ti": [2.49], "Ir": [2.61, 2.64, 2.64, 2.66, 2.67, 2.71, 2.74, 2.75]}, "next_atom_beyond_those_A": 3.25, "Voronoi_volume_A3": 15.5, "from_the_nearest_Ir_site_A": 0.2, "Bader_charge_e": 0.05}, "emptiest_Ir_site_before_it_was_emptied": {"height_A": -1.08, "neighbours_A": {"Ti": [2.52, 2.81], "Ir": [2.66, 2.71, 2.72, 2.74, 2.76, 2.76, 2.77, 2.78, 2.8]}, "next_atom_beyond_those_A": 3.22, "Voronoi_volume_A3": 14.8}, "nearest_atom_to_that_site_now_A": 2.37, "Cu_to_that_A": 2.64, "over_the_lowest_form_eV": {"r²SCAN": 1.29}}], "lowest_form_over_the_lowest_state_of_Cu_here_eV": {"r²SCAN": 1.26, "PBEsol": 1.41, "RPBE": 1.17}, "main_hops": [{"hop": 1, "between_forms": ["F", "G"], "atoms_that_move_A": [["Cu", 2.7]], "Cu_at_the_top": {"height_A": -1.24, "neighbours_A": {"Ir": [2.41, 2.43, 2.47], "Ti": [2.41]}, "next_atom_beyond_those_A": 2.73, "Voronoi_volume_A3": 17.5, "Bader_charge_e": -0.0}, "top_over_its_two_ends_eV": {"r²SCAN": [1.05, 0.84]}, "top_over_the_lowest_form_eV": {"r²SCAN": 2.13}}, {"hop": 2, "between_forms": ["one that isn't listed", "one that isn't listed"], "atoms_that_move_A": [["Ir", 2.87]], "Ir_at_the_top": {"height_A": -2.32, "neighbours_A": {"Ir": [2.48, 2.53, 2.56, 2.77, 2.85, 2.93, 3.09], "Cu": [2.5]}, "next_atom_beyond_those_A": 3.3, "Voronoi_volume_A3": 17.6, "Bader_charge_e": -0.08}, "top_over_the_lowest_form_eV": {"r²SCAN": 2.51}}, {"hop": 3, "between_forms": ["E", "D"], "atoms_that_move_A": [["Ir", 2.79]], "Ir_at_the_top": {"height_A": -2.28, "neighbours_A": {"Ir": [2.5, 2.52, 2.55, 2.55, 2.8, 2.83, 2.9, 3.01]}, "next_atom_beyond_those_A": 3.29, "Voronoi_volume_A3": 17.6, "Bader_charge_e": -0.05}, "top_over_its_two_ends_eV": {"r²SCAN": [1.77, 2.04]}, "top_over_the_lowest_form_eV": {"r²SCAN": 2.52}}], "lowest_route_along_[-101]": {"hops_in_a_repeat": 28, "repeat_A": {"[-101]": 5.44, "[1-21]": 9.42}, "highest_hop": 3, "migration_barrier_eV": {"r²SCAN": 2.52, "PBEsol": 2.65, "RPBE": 2.35}}, "lowest_route_along_[1-21]": {"hops_in_a_repeat": 28, "repeat_A": {"[-101]": 5.44, "[1-21]": 9.42}, "highest_hop": 3, "migration_barrier_eV": {"r²SCAN": 2.52, "PBEsol": 2.65, "RPBE": 2.35}}}, {"defect": "Cu as an interstitial, or on a site beside an interstitial Ir atom", "not_calculated": "The learned potential put this defect's forms, and any routes that it found, over 1 eV above another's."}], "result": {"in the perfect crystal": {"carried_in_r²SCAN_by": "Cu in place of Ir, with one Ir vacancy", "activation_energy_eV": {"r²SCAN": 4.02, "PBEsol": 4.36, "RPBE": 3.81}}, "along [-101]": {"carried_in_r²SCAN_by": "Cu in place of Ir, with one Ir vacancy", "activation_energy_eV": {"r²SCAN": 3.78, "PBEsol": 4.06, "RPBE": 3.52}}, "along [1-21]": {"carried_in_r²SCAN_by": "Cu in place of Ir, with one Ir vacancy", "activation_energy_eV": {"r²SCAN": 3.78, "PBEsol": 4.06, "RPBE": 3.52}}, "segregation_energy_eV_negative_if_bound": {"r²SCAN": -0.28, "PBEsol": -0.25, "RPBE": -0.24}, "easiest_top_over_the_lowest_state_in_the_perfect_crystal_eV": {"r²SCAN": 3.5, "PBEsol": 3.81, "RPBE": 3.28}, "easiest_direction_less_the_perfect_crystal_eV": {"r²SCAN": -0.24, "PBEsol": -0.3, "RPBE": -0.29}, "agreement": "The methods agree on the sign. In r²SCAN, PBEsol and RPBE the activation energy is lower along the interface. They span 0.06 eV, or 20% of the largest.", "with_the_segregation_energy_counted": {"about": "That difference plus the segregation energy is the change in the activation energy of the flux of Cu, while it's dilute and in equilibrium with the perfect crystal. A strongly bound one soon fills its sites, and then gains less.", "easiest_direction_less_the_perfect_crystal_eV": {"r²SCAN": -0.52, "PBEsol": -0.55, "RPBE": -0.53}, "agreement": "The methods agree on the sign. In r²SCAN, PBEsol and RPBE that flux has a lower activation energy along the interface. They span 0.03 eV, or 5% of the largest."}, "log10_rates": {"about": "The common logarithm of (kT/h) exp(−E/kT), per second, with that activation energy as E. The prefactor is assumed, and entropies and correlation are left out, so it may be off by a few powers of ten.", "at_100_C": {"easiest direction": {"r²SCAN": -38.2, "PBEsol": -41.9, "RPBE": -34.7, "spread": 7.2}, "perfect crystal": {"r²SCAN": -41.4, "PBEsol": -46.0, "RPBE": -38.6, "spread": 7.4}}, "at_400_C": {"easiest direction": {"r²SCAN": -15.2, "PBEsol": -17.2, "RPBE": -13.2, "spread": 4.0}, "perfect crystal": {"r²SCAN": -17.0, "PBEsol": -19.5, "RPBE": -15.4, "spread": 4.1}}}}, "structures": {"of": "Cu in place of Ir, with one Ir vacancy, at the interface, relaxed in r²SCAN", "cell_A": [[10.8748, 0.0, 0.0], [-5.4374, 9.4178, 0.0], [5.4374, -3.1393, 22.7769]], "interface_at_z_A": 11.39, "symbols": "N N N N N N N N N N N N N Ti Ti Ti Ti Ti Ti Ti Ti Ti Ti Ti Ti Ti Ir Ir Ir Ir Ir Ir Ir Ir Ir Ir Ir Ir Ir Ir Ir Ir Ti Ti Ti Ti Ti Ti Ti Ti Ti Ti Ti Ti Ti N N N N N N N N N N N N N Ti Ti Ti Ti Ti Ti Ti Ti Ti Ti Ti Ti Ti N N N N N N N N N N N N N Ti Ti Ti Ti Ti Ti Ti Ti Ti Ti Ti Ti Ti Ir Ir Ir Ir Ir Ir Ir Ir Ir Ir Ir Ir Ir Ir Ir Ir Ir Ir Ir Ir Ir Ir Ir Ir Ir Ir Ir Ir Ir Ir Ir Ir Ir Ir Ir Ir Ir Ir Ir Ir Ir Ir Ir Ir Ir Ir Ir Ir Ir Ir Ir Ir Ir Ir Ir Ir Ir Ir Ir Ir Ir Ir Ir Ir Ir Ir Ir Ir Ir Ir Ir Ir Ir Ir Ir Ir Ir Ir Cu", "lowest_form_A": [[10.06, 3.41, 18.51], [12.15, 1.18, 18.54], [2.07, 4.09, 18.52], [14.24, -1.0, 18.51], [4.22, 1.89, 18.58], [4.96, 4.81, 18.58], [-0.0, 6.28, 18.48], [6.3, -0.26, 18.52], [7.12, 2.71, 18.58], [7.94, 5.58, 18.52], [8.32, -2.42, 18.51], [9.21, 0.51, 18.54], [11.26, -1.7, 18.54], [8.82, 2.23, 19.69], [10.87, -0.0, 19.68], [11.68, 2.86, 19.7], [12.95, -2.13, 19.7], [2.96, 0.66, 19.69], [3.66, 3.53, 19.69], [9.62, 5.13, 19.69], [5.07, -1.48, 19.69], [5.98, 1.4, 19.69], [6.66, 4.48, 19.69], [1.62, 5.77, 19.69], [8.0, -0.73, 19.7], [4.53, 6.53, 19.69], [-0.0, 6.28, 21.84], [4.01, -0.76, 21.88], [2.68, 1.65, 21.89], [1.41, 3.98, 21.88], [2.77, 6.32, 21.88], [6.72, -0.77, 21.88], [5.36, 1.6, 22.01], [4.14, 3.97, 22.01], [5.53, 6.27, 21.89], [9.54, -0.8, 21.83], [8.1, 1.49, 21.89], [6.81, 3.85, 22.01], [8.18, 6.21, 21.88], [12.23, -0.75, 21.83], [10.84, 1.55, 21.83], [9.53, 3.86, 21.88], [7.49, 7.19, 12.49], [9.61, 4.92, 12.43], [4.91, -1.38, 12.43], [0.9, 2.88, 12.49], [1.81, 5.85, 12.42], [7.93, -0.66, 12.48], [2.89, 0.72, 12.46], [3.82, 3.64, 12.5], [4.64, 6.55, 12.48], [10.88, -0.0, 12.5], [5.81, 1.48, 12.49], [6.68, 4.29, 12.49], [8.8, 2.12, 12.48], [-1.68, 6.72, 13.57], [0.46, 4.6, 13.57], [1.23, 7.5, 13.56], [2.54, 2.41, 13.67], [3.37, 5.32, 13.66], [9.6, -1.19, 13.64], [4.58, 0.25, 13.66], [5.44, 3.14, 13.71], [6.26, 6.0, 13.68], [12.54, -0.52, 13.64], [7.51, 0.99, 13.68], [8.36, 3.84, 13.66], [10.49, 1.69, 13.64], [7.95, 5.54, 14.83], [10.05, 3.38, 14.84], [0.0, 6.27, 14.76], [12.14, 1.2, 14.86], [2.1, 4.11, 14.83], [2.92, 7.01, 14.84], [3.34, -0.98, 14.84], [4.19, 1.92, 14.86], [5.01, 4.82, 14.86], [11.28, -1.7, 14.87], [6.26, -0.24, 14.83], [7.11, 2.66, 14.86], [9.2, 0.5, 14.87], [9.63, 5.07, 16.06], [11.72, 2.9, 16.08], [1.67, 5.8, 16.06], [2.93, 0.71, 16.09], [3.76, 3.62, 16.11], [4.58, 6.52, 16.09], [5.02, -1.46, 16.06], [5.86, 1.45, 16.11], [6.69, 4.35, 16.11], [12.96, -2.19, 16.08], [7.94, -0.72, 16.08], [8.79, 2.18, 16.09], [10.88, -0.0, 16.09], [8.37, 3.87, 17.34], [10.47, 1.7, 17.31], [0.42, 4.59, 17.32], [12.55, -0.5, 17.31], [2.51, 2.4, 17.33], [3.33, 5.31, 17.34], [9.2, 6.75, 17.32], [4.61, 0.23, 17.34], [5.44, 3.14, 17.38], [6.26, 6.04, 17.33], [6.68, -1.93, 17.32], [7.54, 0.97, 17.33], [9.6, -1.2, 17.31], [-4.08, 8.65, 1.4], [-0.03, 1.56, 1.4], [-1.41, 3.92, 1.42], [-2.73, 6.32, 1.4], [-1.34, 8.67, 1.41], [2.7, 1.57, 1.37], [1.32, 3.9, 1.41], [-0.0, 6.29, 1.46], [1.4, 8.61, 1.4], [5.46, 1.57, 1.37], [4.06, 3.9, 1.37], [2.74, 6.24, 1.41], [4.09, 8.62, 1.39], [8.16, 1.56, 1.37], [6.78, 3.95, 1.37], [5.44, 6.29, 1.37], [-2.72, 7.87, 3.62], [1.35, 0.79, 3.59], [-0.03, 3.14, 3.62], [-1.37, 5.5, 3.62], [0.0, 7.85, 3.62], [4.08, 0.8, 3.6], [2.71, 3.14, 3.6], [1.35, 5.49, 3.62], [2.72, 7.83, 3.62], [6.79, 0.78, 3.6], [5.43, 3.14, 3.6], [4.08, 5.48, 3.6], [5.44, 7.85, 3.59], [9.5, 0.78, 3.59], [8.14, 3.14, 3.61], [6.79, 5.5, 3.6], [-1.35, 7.06, 5.85], [2.72, 0.0, 5.82], [1.35, 2.35, 5.82], [-0.02, 4.72, 5.85], [1.34, 7.05, 5.84], [5.44, -0.0, 5.82], [4.07, 2.35, 5.82], [2.69, 4.7, 5.82], [4.06, 7.06, 5.82], [8.15, 0.01, 5.82], [6.79, 2.36, 5.83], [5.42, 4.7, 5.83], [6.78, 7.08, 5.82], [10.87, 0.0, 5.82], [9.5, 2.36, 5.82], [8.15, 4.72, 5.82], [4.11, -0.76, 8.0], [2.73, 1.56, 8.03], [1.34, 3.89, 8.0], [2.72, 6.24, 8.0], [6.81, -0.77, 8.0], [4.06, 3.9, 8.04], [5.41, 6.26, 8.05], [9.52, -0.8, 8.04], [8.15, 1.58, 8.04], [6.77, 3.95, 8.04], [8.12, 6.3, 8.0], [12.24, -0.76, 8.04], [10.85, 1.57, 8.04], [9.47, 3.94, 8.0], [1.23, 5.52, 10.06], [0.03, 7.75, 10.05], [4.16, 0.8, 10.31], [2.68, 3.1, 10.31], [4.02, 5.45, 10.32], [2.72, 7.77, 10.26], [6.85, 0.76, 10.36], [5.43, 3.13, 10.36], [6.77, 5.56, 10.34], [5.45, 7.87, 10.33], [9.51, 0.76, 10.34], [8.11, 3.2, 10.31], [-1.31, 5.59, 10.07], [-2.66, 7.91, 10.28], [1.33, 0.8, 10.35], [-0.08, 3.17, 10.27], [5.46, 1.59, 8.05]], "top_of_the_easiest_route_A": [[10.06, 3.41, 18.51], [12.15, 1.18, 18.54], [2.07, 4.09, 18.52], [14.24, -1.0, 18.51], [4.22, 1.89, 18.58], [4.96, 4.81, 18.58], [-0.0, 6.28, 18.48], [6.3, -0.26, 18.52], [7.12, 2.71, 18.58], [7.94, 5.58, 18.52], [8.32, -2.42, 18.51], [9.21, 0.51, 18.54], [11.26, -1.7, 18.54], [8.82, 2.23, 19.69], [10.87, -0.0, 19.68], [11.68, 2.86, 19.7], [12.95, -2.13, 19.7], [2.96, 0.66, 19.69], [3.66, 3.53, 19.69], [9.62, 5.13, 19.69], [5.07, -1.48, 19.69], [5.98, 1.4, 19.69], [6.66, 4.48, 19.69], [1.62, 5.77, 19.69], [8.0, -0.73, 19.7], [4.53, 6.53, 19.69], [-0.0, 6.28, 21.84], [4.01, -0.76, 21.88], [2.68, 1.65, 21.89], [1.41, 3.98, 21.88], [2.77, 6.32, 21.88], [6.72, -0.77, 21.88], [5.36, 1.6, 22.01], [4.14, 3.97, 22.01], [5.53, 6.27, 21.89], [9.54, -0.8, 21.83], [8.1, 1.49, 21.89], [6.81, 3.85, 22.01], [8.18, 6.21, 21.88], [12.23, -0.75, 21.83], [10.84, 1.55, 21.83], [9.53, 3.86, 21.88], [7.54, 7.17, 12.44], [9.68, 4.95, 12.51], [4.96, -1.46, 12.48], [0.89, 2.88, 12.54], [1.81, 5.86, 12.46], [7.97, -0.67, 12.5], [2.9, 0.72, 12.34], [3.82, 3.64, 12.51], [4.67, 6.54, 12.46], [10.9, -0.02, 12.54], [5.89, 1.5, 12.48], [6.71, 4.29, 12.5], [8.84, 2.16, 12.51], [-1.66, 6.71, 13.61], [0.5, 4.6, 13.63], [1.26, 7.51, 13.6], [2.56, 2.39, 13.67], [3.39, 5.32, 13.68], [9.62, -1.2, 13.65], [4.61, 0.26, 13.55], [5.46, 3.14, 13.7], [6.28, 6.01, 13.66], [12.58, -0.51, 13.61], [7.54, 1.0, 13.67], [8.39, 3.85, 13.68], [10.5, 1.68, 13.68], [7.96, 5.55, 14.84], [10.07, 3.38, 14.88], [0.03, 6.28, 14.81], [12.17, 1.19, 14.86], [2.12, 4.1, 14.86], [2.94, 7.02, 14.85], [3.36, -0.96, 14.8], [4.21, 1.91, 14.84], [5.03, 4.83, 14.86], [11.3, -1.7, 14.86], [6.27, -0.23, 14.82], [7.13, 2.67, 14.87], [9.22, 0.5, 14.88], [9.64, 5.07, 16.08], [11.74, 2.89, 16.09], [1.68, 5.8, 16.07], [2.95, 0.7, 16.08], [3.78, 3.61, 16.11], [4.6, 6.52, 16.09], [5.03, -1.45, 16.06], [5.87, 1.45, 16.1], [6.7, 4.35, 16.11], [12.98, -2.18, 16.08], [7.95, -0.72, 16.08], [8.8, 2.18, 16.1], [10.89, -0.01, 16.09], [8.37, 3.88, 17.34], [10.48, 1.69, 17.32], [0.43, 4.59, 17.33], [12.56, -0.5, 17.31], [2.52, 2.39, 17.33], [3.34, 5.31, 17.34], [9.2, 6.75, 17.32], [4.62, 0.23, 17.33], [5.44, 3.14, 17.37], [6.26, 6.04, 17.33], [6.69, -1.92, 17.32], [7.54, 0.97, 17.33], [9.62, -1.2, 17.32], [-4.1, 8.66, 1.39], [-0.04, 1.56, 1.37], [-1.41, 3.92, 1.41], [-2.74, 6.33, 1.42], [-1.36, 8.67, 1.4], [2.69, 1.57, 1.37], [1.3, 3.9, 1.4], [-0.02, 6.28, 1.44], [1.38, 8.61, 1.4], [5.44, 1.57, 1.36], [4.05, 3.9, 1.36], [2.72, 6.24, 1.41], [4.08, 8.62, 1.38], [8.15, 1.56, 1.37], [6.76, 3.94, 1.38], [5.42, 6.29, 1.39], [-2.75, 7.88, 3.6], [1.32, 0.8, 3.59], [-0.05, 3.14, 3.6], [-1.4, 5.5, 3.62], [-0.02, 7.85, 3.6], [4.05, 0.81, 3.59], [2.68, 3.13, 3.6], [1.33, 5.48, 3.61], [2.7, 7.83, 3.6], [6.77, 0.79, 3.59], [5.41, 3.14, 3.59], [4.06, 5.48, 3.61], [5.41, 7.86, 3.6], [9.48, 0.79, 3.59], [8.11, 3.14, 3.6], [6.76, 5.51, 3.61], [-1.42, 7.07, 5.79], [2.68, 0.03, 5.81], [1.32, 2.34, 5.82], [-0.05, 4.69, 5.81], [1.33, 7.04, 5.8], [5.41, 0.01, 5.79], [4.02, 2.34, 5.82], [2.68, 4.66, 5.82], [4.04, 7.06, 5.82], [8.14, 0.0, 5.81], [6.76, 2.36, 5.82], [5.38, 4.7, 5.83], [6.74, 7.1, 5.83], [10.86, 0.03, 5.84], [9.48, 2.37, 5.82], [8.1, 4.73, 5.82], [-0.08, 6.26, 7.95], [4.12, -0.83, 7.95], [3.22, 1.25, 9.11], [2.66, 6.21, 8.0], [6.8, -0.81, 8.0], [5.47, 1.54, 8.0], [4.02, 3.83, 8.04], [5.36, 6.26, 8.04], [9.5, -0.82, 8.04], [8.11, 1.58, 8.05], [6.72, 3.93, 8.03], [8.06, 6.32, 7.99], [12.27, -0.64, 8.07], [10.77, 1.59, 8.04], [9.4, 3.96, 8.05], [1.16, 5.43, 10.16], [0.01, 7.82, 10.14], [2.49, 3.23, 10.46], [3.92, 5.44, 10.29], [2.66, 7.77, 10.28], [6.73, 0.71, 10.31], [5.29, 3.09, 10.32], [6.65, 5.54, 10.3], [5.41, 7.89, 10.35], [9.35, 0.75, 10.38], [7.99, 3.18, 10.33], [-1.5, 5.65, 10.22], [-2.69, 8.16, 10.26], [1.08, 0.9, 10.45], [-0.23, 3.18, 10.36], [1.3, 3.82, 8.01]]}, "notes_on_the_results": {"doubts": ["For Cu in place of Ir, with one Ir vacancy, at the interface: the host can rebuild around it into a structure that is 0.93 eV lower in r²SCAN, at the relaxations' settings. That was set aside, so its forms here are only metastable, and a route through rebuilt ones might have a lower top."]}, "run_times": ["search for forms and paths on the learned potential PET-MAD, 16 runs (107 to 187 atoms): 2 to 884 s each on 8 vCPUs (AMD EPYC, Intel Xeon).", "search for forms and paths on the learned potential PET-MAD, 2 runs (186 to 188 atoms): 7,967 to 11,943 s each on 16 vCPUs (AMD EPYC).", "force constants on the learned potential PET-MAD, from which DFT's optimiser starts, 19 runs (186 to 187 atoms): 63 to 359 s each on 8 vCPUs (AMD EPYC, Intel Xeon).", "r²SCAN relaxations of forms, paths and saddles in the DFT code, 20 runs (186 to 187 atoms): 20 to 192 s each on one H100.", "r²SCAN single point, with a search for lower electronic states, in the DFT code, 13 runs (186 to 187 atoms): 88 to 140 s each on one H100.", "PBEsol stresses of the perfect crystal, for its lattice, in the DFT code (1 atoms): 5 s on 16 vCPUs (AMD EPYC).", "PBEsol single point, with a search for lower electronic states, in the DFT code, 9 runs (107 to 187 atoms): 23 to 87 s each on one H100.", "RPBE stresses of the perfect crystal, for its lattice, in the DFT code (1 atoms): 5 s on 16 vCPUs (AMD EPYC).", "RPBE single point, with a search for lower electronic states, in the DFT code, 9 runs (107 to 187 atoms): 25 to 78 s each on one H100.", "r²SCAN single point, with a search for lower electronic states, in the DFT code, 2 runs (108 to 187 atoms): 49 to 126 s each on one H200.", "PBEsol single point, with a search for lower electronic states, in the DFT code, 2 runs (108 to 187 atoms): 20 to 70 s each on one H200.", "RPBE single point, with a search for lower electronic states, in the DFT code, 2 runs (108 to 187 atoms): 27 to 78 s each on one H200.", "r²SCAN relaxations of forms, paths and saddles in the DFT code, 5 runs (107 to 108 atoms): 470 to 850 s each on 8 vCPUs (AMD EPYC 9755).", "r²SCAN single point, with a search for lower electronic states, in the DFT code, 5 runs (107 to 108 atoms): 399 to 514 s each on 16 vCPUs (AMD EPYC)."]}